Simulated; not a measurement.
{"series": "The cleavage of fcc Cu, with Zr on Cu sites, 1 in 4 cells", "what_changes": "the plane", "about": "These values are gathered from the members' own records, and the series may have further members that aren't given here. A pair of members is compared in the methods that have both. The methods disagree on it if two put it in opposite orders, each by more than any stated margin, and it's otherwise too close to tell if one is within that margin. Signs are counted likewise. A percentage is null where the mean size is within the margin. Agreement between methods doesn't show that they're right.", "quantities": [{"quantity": "the change in the relaxed work of separation, in eV for each guest", "methods_and_checks": ["The work of separation is the energy to part the crystal at a cut, per unit area, and so is the sum of the two new faces' energies. The rigid one moves the two sides apart with no atom relaxed, and the traction is its slope with the opening. The relaxed work's change for each guest is the guest's energy on the new face less that in the crystal, which is the segregation energy in Rice and Wang's theory of embrittlement. A negative one weakens the crystal. The number of guests is fixed, as in a fast fracture, and every cell is neutral. r²SCAN relaxed a member in VASP 6.6.1 (a patched build), and any other functional is a single point on its structures, strained to its own lattice but for HSE06 and r²SCAN+rVV10. On the cases calculated so far, the main method missed its check against published measurements, most of them taken from abstracts or at second hand: against solutes' measured enthalpies of segregation to elements' surfaces, the sign was right in 63 of 69. The size was off by 85% (0.33 eV) at the median of 30, and typically 1.7 times the measured one, and the order was right in 87% of the pairs whose measurements differ by over 30%."], "members": [{"member": "(1 1 1)", "r2SCAN": -0.92, "PBEsol": -0.78, "RPBE": -0.37, "r2SCAN+rVV10": -0.95}, {"member": "(1 0 0)", "r2SCAN": -0.57, "PBEsol": -0.46, "RPBE": -0.09, "r2SCAN+rVV10": -0.65}], "agreement": {"margin": 0.03, "all methods": {"on_each_member's_sign": {"agree": 2, "disagree": 0}, "on_each_pair's_order": {"agree": 1, "disagree": 0}}, "PBEsol against r2SCAN": {"on_each_member's_sign": {"agree": 2, "disagree": 0}, "on_each_pair's_order": {"agree": 1, "disagree": 0}, "mean_difference": 0.125, "mean_absolute_difference_as_percent_of_the_mean_size": 16.8, "mean_absolute_difference_in_changes_between_members_as_percent_of_their_mean_size": 8.6}, "RPBE against r2SCAN": {"on_each_member's_sign": {"agree": 2, "disagree": 0}, "on_each_pair's_order": {"agree": 1, "disagree": 0}, "mean_difference": 0.515, "mean_absolute_difference_as_percent_of_the_mean_size": 69.1, "mean_absolute_difference_in_changes_between_members_as_percent_of_their_mean_size": 20.0}, "r2SCAN+rVV10 against r2SCAN": {"on_each_member's_sign": {"agree": 2, "disagree": 0}, "on_each_pair's_order": {"agree": 1, "disagree": 0}, "mean_difference": -0.055, "mean_absolute_difference_as_percent_of_the_mean_size": 7.4, "mean_absolute_difference_in_changes_between_members_as_percent_of_their_mean_size": 14.3}}}, {"quantity": "the change in the peak of the rigid traction, in per cent", "methods_and_checks": ["The work of separation is the energy to part the crystal at a cut, per unit area, and so is the sum of the two new faces' energies. The rigid one moves the two sides apart with no atom relaxed, and the traction is its slope with the opening. The relaxed work's change for each guest is the guest's energy on the new face less that in the crystal, which is the segregation energy in Rice and Wang's theory of embrittlement. A negative one weakens the crystal. The number of guests is fixed, as in a fast fracture, and every cell is neutral. r²SCAN relaxed a member in VASP 6.6.1 (a patched build), and any other functional is a single point on its structures, strained to its own lattice but for HSE06 and r²SCAN+rVV10. On the cases calculated so far, the main method missed its check against published measurements, most of them taken from abstracts or at second hand: against solutes' measured enthalpies of segregation to elements' surfaces, the sign was right in 63 of 69. The size was off by 85% (0.33 eV) at the median of 30, and typically 1.7 times the measured one, and the order was right in 87% of the pairs whose measurements differ by over 30%."], "members": [{"member": "(1 1 1)", "r2SCAN": -11.3, "PBEsol": -10.1, "RPBE": -6.8, "r2SCAN+rVV10": -10.5}, {"member": "(1 0 0)", "r2SCAN": -3.7, "PBEsol": -4.2, "RPBE": -0.5, "r2SCAN+rVV10": -3.8}], "agreement": {"margin": 1.0, "all methods": {"on_each_member's_sign": {"agree": 1, "disagree": 0, "too_close_to_tell": 1}, "on_each_pair's_order": {"agree": 1, "disagree": 0}}, "PBEsol against r2SCAN": {"on_each_member's_sign": {"agree": 2, "disagree": 0}, "on_each_pair's_order": {"agree": 1, "disagree": 0}, "mean_difference": 0.35, "mean_absolute_difference_as_percent_of_the_mean_size": 11.3, "mean_absolute_difference_in_changes_between_members_as_percent_of_their_mean_size": 22.4}, "RPBE against r2SCAN": {"on_each_member's_sign": {"agree": 1, "disagree": 0, "too_close_to_tell": 1}, "on_each_pair's_order": {"agree": 1, "disagree": 0}, "mean_difference": 3.85, "mean_absolute_difference_as_percent_of_the_mean_size": 51.3, "mean_absolute_difference_in_changes_between_members_as_percent_of_their_mean_size": 17.1}, "r2SCAN+rVV10 against r2SCAN": {"on_each_member's_sign": {"agree": 2, "disagree": 0}, "on_each_pair's_order": {"agree": 1, "disagree": 0}, "mean_difference": 0.35, "mean_absolute_difference_as_percent_of_the_mean_size": 6.0, "mean_absolute_difference_in_changes_between_members_as_percent_of_their_mean_size": 11.8}}}]}